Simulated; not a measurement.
{"formula": "FrBiO3", "space_group": "R-3", "property": "effective masses", "method": {"name": "r²SCAN without spin–orbit coupling or phonons, as the bare bands' conductivity masses, averaged over each edge's carriers at 300 K", "program": "The DFT code and BoltzTraP2 26.3.1"}, "notes": ["A carrier's mass is the harmonic mean over directions.", "The distance to the next band is the least at one k-point, among the states within 0.1 eV of the edge.", "Coordinates of k are in the reciprocal axes of the conventional cell.", "The remaining notes are on the crystal's structure and ground state.", "Nearly all the compounds of Fr from which the hull is built are copies of like elements' compounds, so a missing competing phase is likelier than usual.", "The gap in r²SCAN is typically 20 to 30% too narrow, by our tests."], "caution": "Some of these results are doubtful; see the notes after them.", "structure": {"cell": {"a": 5.797, "c": 22.419}, "sites": [["Fr", "6c", 0, 0, 0.1263], ["Bi", "6c", 0, 0, 0.3341], ["O", "18f", 0.002, 0.4183, 0.9448]], "relaxed_in": "r²SCAN", "starting_structure": "a guess, made by putting other elements into another crystal's structure, with its cell estimated from like compounds, by learned potentials and a fit to DFT's volumes"}, "values": {"electron_mass_mₑ": 0.46, "electron_masses_by_direction_mₑ": {"in the ab plane": 0.39, "along c": 0.76}, "electron_density_of_states_mass_mₑ": 0.46, "effective_density_of_conduction_states_at_300_K_per_cm3": 7.9e+18, "conduction_bottom_at": "Γ", "distance_to_the_next_conduction_band_eV": 2.11, "hole_mass_mₑ": 12, "hole_masses_by_direction_mₑ": {"in the ab plane": 12, "along c": 13}, "hole_density_of_states_mass_mₑ": 24, "effective_density_of_valence_states_at_300_K_per_cm3": 3e+21, "valence_top_at": "near k = (0.45, −0.13, 0.8)", "distance_to_the_next_valence_band_eV": 0.0}, "ground_state": {"method": "r²SCAN", "program": "dft", "energy_above_hull_meV_per_atom": 0, "magnetic_order": "none"}, "notes_on_the_results": {"on_the_method": {"known_error": "We have no test on bands as narrow as its holes', whose masses depend strongly on the functional, and whose real carriers often hop as small polarons, while in our tests the electrons' masses of 12 semiconductors were 8% off HSE06's."}}, "run_times": {"this_property": ["r²SCAN single point with band energies, 3 runs (10 atoms, 49 k-points): from 4 s (bands at 8 k-points) to 18 s (bands at 43 k-points) on 4 vCPUs, summing to 33 s.", "r²SCAN single point with band energies, 4 runs (10 atoms, 49 k-points): from 11 s (bands at 202 k-points) to 20 s (bands at 320 k-points) on 16 vCPUs (Intel Xeon), summing to 68 s.", "BoltzTraP2, band interpolation and Boltzmann transport (10 atoms, 7 bands, 502 irreducible k-points): 20 s on 4 vCPUs (AMD EPYC).", "Together these used 22 vCPU-minutes."]}}